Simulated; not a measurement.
{"series": "Core-level shifts of the host's atoms around a guest on a site of Ga next to As on a site of Ga in zinc-blende GaAs", "what_changes": "the guest and the charge, and with them at times the shape or the kind of site", "about": "These values are gathered from the members' own records, and the series may have further members that aren't given here. A pair of members is compared in the methods that have both. The methods disagree on it if two put it in opposite orders, each by more than any stated margin, and it's otherwise too close to tell if one is within that margin. Signs are counted likewise. A percentage is null where the mean size is within the margin. Agreement between methods doesn't show that they're right.", "quantities": [{"quantity": "the Ga 2p shift of the defect's own Ga, or else of the one whose bonds it changes most, or if our count of bonds finds none, of the one within 5.5 Å that has the largest initial-state shift, against its own site in the perfect crystal (or, if it's on none, the mean of the sites), in eV", "methods_and_checks": ["Each is a ΔSCF shift in VASP, with a whole core hole, on r²SCAN's structure in a cell of 216 sites, and is positive for a higher binding energy. A small v is a vacancy. This method missed its lab check: r²SCAN's shifts of hosts' atoms were a mean 56% off those measured for the same bonds at surfaces, at interfaces and in films, mostly too large at charged defects and too small at neutral ones, and its shifts of guests were 89% off. That of Si–H in silicon had the wrong sign, and no metal's line was checked. With one k-point, atoms that should be alike beside a deep defect in silicon can differ in their places and shifts, and the most shifted of them is the one given. This host's narrow gap probably gives it the same error."], "members": [{"member": "As_Ga–B_Ga(+2)", "note": "The Ga is on or near a site of its own, 3.9 Å from the nearest part of the defect, and has 4 As at 2.43 to 2.50 Å. It was chosen for its initial-state shift.", "r²SCAN": 0.51, "HSE06": 0.53, "PBEsol": 0.48}, {"member": "As_Ga–B_Ga(0)", "note": "The Ga is on or near a site of its own, 4.0 Å from the nearest part of the defect, and has 4 As at 2.44 to 2.49 Å. It was chosen for its initial-state shift.", "r²SCAN": 0.09, "HSE06": 0.1, "PBEsol": 0.08}, {"member": "As_Ga–Be_Ga(+1)", "note": "The Ga is on or near a site of its own, 4.1 Å from the nearest part of the defect, and has 4 As at 2.44 to 2.51 Å. It was chosen for its initial-state shift.", "r²SCAN": 0.35, "HSE06": 0.37, "PBEsol": 0.32}, {"member": "As_Ga–Si_Ga(+1)", "note": "The Ga is on or near a site of its own, 4.0 Å from the nearest part of the defect, and has 4 As at 2.43 to 2.49 Å. It was chosen for its initial-state shift.", "r²SCAN": 0.34, "HSE06": 0.35, "PBEsol": 0.32}, {"member": "As_Ga–Sn_Ga(+1)", "note": "The Ga is on or near a site of its own, 4.0 Å from the nearest part of the defect, and has 4 As at 2.44 to 2.47 Å. It was chosen for its initial-state shift.", "r²SCAN": 0.31, "HSE06": 0.32, "PBEsol": 0.28}, {"member": "As_Ga–Zn_Ga(+1)", "note": "The Ga is on or near a site of its own, 4.1 Å from the nearest part of the defect, and has 4 As at 2.44 to 2.50 Å. It was chosen for its initial-state shift.", "r²SCAN": 0.35, "HSE06": 0.36, "PBEsol": 0.32}], "agreement": {"margin": 0.1, "all methods": {"on_each_member's_sign": {"agree": 5, "disagree": 0, "too_close_to_tell": 1}, "on_each_pair's_order": {"agree": 9, "disagree": 0, "too_close_to_tell": 6}}, "HSE06 against r²SCAN": {"on_each_member's_sign": {"agree": 5, "disagree": 0, "too_close_to_tell": 1}, "on_each_pair's_order": {"agree": 9, "disagree": 0, "too_close_to_tell": 6}, "mean_difference": 0.0133, "mean_absolute_difference_as_percent_of_the_mean_size": 4.1, "mean_absolute_difference_in_changes_between_members_as_percent_of_their_mean_size": 3.6}, "PBEsol against r²SCAN": {"on_each_member's_sign": {"agree": 5, "disagree": 0, "too_close_to_tell": 1}, "on_each_pair's_order": {"agree": 9, "disagree": 0, "too_close_to_tell": 6}, "mean_difference": -0.025, "mean_absolute_difference_as_percent_of_the_mean_size": 7.7, "mean_absolute_difference_in_changes_between_members_as_percent_of_their_mean_size": 5.8}}}, {"quantity": "the As 3d shift of any As that is bonded to H, or else of the defect's own As, or else of the one whose bonds it changes most, or if our count of bonds finds none, of the one within 5.5 Å that has the largest initial-state shift, against its own site in the perfect crystal (or, if it's on none, the mean of the sites), in eV", "methods_and_checks": ["Each is a ΔSCF shift in VASP, with a whole core hole, on r²SCAN's structure in a cell of 216 sites, and is positive for a higher binding energy. A small v is a vacancy. This method missed its lab check: r²SCAN's shifts of hosts' atoms were a mean 56% off those measured for the same bonds at surfaces, at interfaces and in films, mostly too large at charged defects and too small at neutral ones, and its shifts of guests were 89% off. That of Si–H in silicon had the wrong sign, and no metal's line was checked. This PAW file for As freezes the shallow 3d shell that holds the hole, which can put its shifts off, above all beside O or F. With one k-point, atoms that should be alike beside a deep defect in silicon can differ in their places and shifts, and the most shifted of them is the one given. This host's narrow gap probably gives it the same error."], "members": [{"member": "As_Ga–B_Ga(0)", "note": "The As is part of the defect itself, on no site of As's own or sharing one, and has 4 As at 2.53 to 2.67 Å. With the hole the far atoms feel only part of the charge that they do of a hole in the perfect crystal (68% in PBEsol). So some charge may have fallen towards that hole, or another final state may lie close by, and this shift is less sure.", "r²SCAN": 0.82, "HSE06": 0.88, "PBEsol": 0.71}, {"member": "As_Ga–Be_Ga(+1)", "note": "The As is part of the defect itself, on no site of As's own or sharing one, and has 4 As at 2.48 to 2.49 Å. With the hole the lowest empty level lies only 0.05 eV in r²SCAN above the highest filled one, at this k-point, and the far atoms feel only part of the charge that they do of a hole in the perfect crystal (69% in r²SCAN). So some charge may have fallen towards that hole, or another final state may lie close by, and this shift is less sure.", "r²SCAN": 2.15, "HSE06": 2.21}, {"member": "As_Ga–Be_Ga(-1)", "note": "The As is part of the defect itself, on no site of As's own or sharing one, and has 4 As at 2.57 to 2.64 Å. Another As shifts the other way, by -0.44 eV in r²SCAN. With the hole the far atoms feel only part of the charge that they do of a hole in the perfect crystal (61% in PBEsol). So some charge may have fallen towards that hole, or another final state may lie close by, and this shift is less sure.", "r²SCAN": 0.49, "HSE06": 0.56, "PBEsol": 0.42}, {"member": "As_Ga–Cu_Ga(0)", "note": "The As is part of the defect itself, on no site of As's own or sharing one, and has 4 As at 2.49 to 2.50 Å. With the hole the lowest empty level lies only 0.07 eV in r²SCAN above the highest filled one, at this k-point, and the far atoms feel only part of the charge that they do of a hole in the perfect crystal (68% in r²SCAN). So some charge may have fallen towards that hole, or another final state may lie close by, and this shift is less sure.", "r²SCAN": 1.74, "HSE06": 1.84}, {"member": "As_Ga–Mg_Ga(+1)", "note": "The As is part of the defect itself, on no site of As's own or sharing one, and has 4 As at 2.44 to 2.49 Å. With the hole the lowest empty level lies only 0.04 eV in r²SCAN above the highest filled one, at this k-point, and the far atoms feel only part of the charge that they do of a hole in the perfect crystal (72% in r²SCAN). So some charge may have fallen towards that hole, or another final state may lie close by, and this shift is less sure.", "r²SCAN": 2.18, "HSE06": 2.25}, {"member": "As_Ga–Mg_Ga(-1)", "note": "The As is part of the defect itself, on no site of As's own or sharing one, and has 4 As at 2.50 to 2.62 Å. Another As shifts the other way, by -0.63 eV in r²SCAN. With the hole the far atoms feel only part of the charge that they do of a hole in the perfect crystal (58% in PBEsol). So some charge may have fallen towards that hole, or another final state may lie close by, and this shift is less sure.", "r²SCAN": 0.53, "HSE06": 0.59, "PBEsol": 0.45}, {"member": "As_Ga–Si_Ga(+1)", "note": "The As is part of the defect itself, on no site of As's own or sharing one, and has 4 As at 2.53 to 2.73 Å. With the hole the far atoms feel only part of the charge that they do of a hole in the perfect crystal (69% in PBEsol). So some charge may have fallen towards that hole, or another final state may lie close by, and this shift is less sure.", "r²SCAN": 1.03, "HSE06": 1.1, "PBEsol": 0.92}, {"member": "As_Ga–Sn_Ga(+1)", "note": "The As is part of the defect itself, on no site of As's own or sharing one, and has 3 As at 2.46 Å and 3 Ga at 3.09 Å.", "r²SCAN": 1.08, "HSE06": 1.12, "PBEsol": 0.98}, {"member": "As_Ga–Zn_Ga(+1)", "note": "The As is part of the defect itself, on no site of As's own or sharing one, and has 4 As at 2.47 to 2.49 Å. With the hole the lowest empty level lies only 0.05 eV in r²SCAN above the highest filled one, at this k-point, and the far atoms feel only part of the charge that they do of a hole in the perfect crystal (68% in r²SCAN). So some charge may have fallen towards that hole, or another final state may lie close by, and this shift is less sure.", "r²SCAN": 2.14, "HSE06": 2.22}, {"member": "As_Ga–Zn_Ga(-1)", "note": "The As is part of the defect itself, on no site of As's own or sharing one, and has 4 As at 2.53 to 2.61 Å. Another As shifts the other way, by -0.48 eV in r²SCAN. With the hole the far atoms feel only part of the charge that they do of a hole in the perfect crystal (74% in r²SCAN and 57% in PBEsol). So some charge may have fallen towards that hole, or another final state may lie close by, and this shift is less sure.", "r²SCAN": 0.5, "HSE06": 0.56, "PBEsol": 0.42}], "agreement": {"margin": 0.1, "all methods": {"on_each_member's_sign": {"agree": 10, "disagree": 0}, "on_each_pair's_order": {"agree": 38, "disagree": 0, "too_close_to_tell": 7}}, "HSE06 against r²SCAN": {"on_each_member's_sign": {"agree": 10, "disagree": 0}, "on_each_pair's_order": {"agree": 38, "disagree": 0, "too_close_to_tell": 7}, "mean_difference": 0.067, "mean_absolute_difference_as_percent_of_the_mean_size": 5.3, "mean_absolute_difference_in_changes_between_members_as_percent_of_their_mean_size": 2.0}, "PBEsol against r²SCAN": {"on_each_member's_sign": {"agree": 6, "disagree": 0}, "on_each_pair's_order": {"agree": 11, "disagree": 0, "too_close_to_tell": 4}, "mean_difference": -0.0917, "mean_absolute_difference_as_percent_of_the_mean_size": 12.4, "mean_absolute_difference_in_changes_between_members_as_percent_of_their_mean_size": 6.4}}}]}